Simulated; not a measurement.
{"formula": "FrNb(PO4)2", "space_group": "C2/m", "property": "Bader charges", "method": {"name": "r²SCAN, with Bader's analysis of the density", "program": "our DFT code", "known_error": "In our tests on over 100 crystals, our DFT code's and VASP's mean charges of an element differed by 0.01 e in the median, and by about 0.3 e at most, in perchlorates, where our DFT code's match a calculation with all the electrons."}, "notes": ["Sites are numbered by element in the order of the structure's list, and are given only where an element's atoms differ by 0.05 e or more.", "A Bader charge is not an oxidation state: in a salt it's usually smaller, and in an alloy it also counts how the atoms share the space.", "Our own script averages the atoms' charges, and gives any maximum of the density on a bond between two like atoms of a non-metal or metalloid to those atoms.", "The values leave out spin–orbit coupling.", "The remaining notes are on the crystal's structure and ground state.", "Nearly all the compounds of Fr from which the hull is built are copies of like elements' compounds, so a missing competing phase is likelier than usual.", "In a wide-gap oxide of Ti, V, Nb, Ta, Mo or W, the gap in r²SCAN is typically 0 to 15% below the measured edge of absorption, by our tests."], "values": {"mean_charges_e": {"Fr": 0.94, "Nb": 3.03, "P": 3.89, "O": -1.47}, "charges_of_unlike_sites_e": {"O1": -1.42, "O2": -1.55, "O3": -1.45}, "mean_basin_volumes_Å3": {"Fr": 42.0, "Nb": 8.8, "P": 2.9, "O": 17.0}}, "structure": {"cell": {"a": 8.768, "b": 5.263, "c": 9.067, "beta": 93.38}, "sites": [["Fr", "2a", 0, 0, 0], ["Nb", "2c", 0, 0, 0.5], ["P", "4i", 0.356, 0, 0.688], ["O", "4i", 0.2101, 0, 0.5809], ["O", "4i", 0.3227, 0, 0.846], ["O", "8j", 0.0498, 0.2641, 0.3558]], "relaxed_in": "r²SCAN", "starting_structure": "a guess, made by putting other elements into another crystal's structure, with its cell estimated from like compounds, by learned potentials and a fit to DFT's volumes"}, "ground_state": {"method": "r²SCAN", "program": "our DFT code", "energy_above_hull_meV_per_atom": 0, "magnetic_order": "none"}, "notes_on_the_results": {"notes": ["The basins leave out 8% of the cell, where the density is under 0.001 electrons per bohr³."]}, "run_times": {"this_property": ["Our DFT code, r²SCAN single point with Bader charges (12 atoms, 180 k-points): 60 s on 4 vCPUs (Intel Xeon)."]}}